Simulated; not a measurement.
{"reaction": "IrF6 + Al(CH3)3 → Ir(CH3)F5 + Al(CH3)2F", "what": "Exchange of ligands in the gas: F on Ir changes places with CH3 on the Al of Al(CH3)3.", "about": "One reaction of two uncharged molecules in the gas. The first is a precursor for atomic layer or chemical vapour deposition, a fragment of one or the product of its earlier exchanges, and the other a co-reactant, etchant, by-product or radical that it may meet. Such reactions run where doses overlap, and are only analogues of those on a surface. The reaction was listed by rule, so the same pair may react faster in another way, and its molecules may never have been made. Each is taken as a monomer, though some, such as BH3 and many of Al's, dimerise. Formulas show which atoms are joined, and no multiple bonds.", "method": {"program": "PySCF 2.15.1, in Gaussian basis sets with density fitting. Elements beyond Kr have scalar-relativistic core potentials, and lighter ones no relativity.", "search": "The learned potential OrbMol-v2 searched each molecule's shapes, conformers and spins. It sought the path from random guesses with the bonds half made, and by drawing the free molecules together, and followed each saddle down on both sides. Isomers of one complex are taken to interconvert freely.", "structures": "The lowest few forms of each molecule and the lowest path's saddles were relaxed in ωB97X-D3(BJ), in def2-TZVP with def2-SVP on C and H. So were that path's intermediates, and the reactants' complex and the deepest one where the potential binds them by over 34 kJ/mol, in one whole spin. That functional also gave the harmonic vibrations (by finite differences), the dipoles, the Mayer bond orders and the Hirshfeld charges, whose free atoms are spherical, spin-restricted Hartree–Fock ones.", "energies": "Single points on those structures in def2-TZVPD, with no counterpoise correction. ωB97M-V is the main method, and each molecule has the spin that is lowest in it. Open shells are unrestricted, and so is a singlet saddle, pair's complex or molecule with a partly filled d shell, where ωB97X-D3(BJ) finds that lower. Those states were tested for stability only in that functional, from which the others start. The d⁰ molecules of Cr, Ru and Os were tested too, unless a doubt says otherwise, but are taken as open shells only where all four functionals prefer that by 8 kJ/mol or more, since exact exchange favours it. Other singlet molecules are restricted and untested. r²SCAN has no exact exchange, and usually puts barriers too low. Spin–orbit coupling is left out, but for the levels of free O, OH and halogen atoms, which are from separate first-order PBE0 runs in our DFT code.", "CCSD(T)": "On restricted Hartree–Fock orbitals with a frozen core, in def2-TZVPP, plus MP2's change on going to def2-QZVPP. It isn't extrapolated to a complete basis. Transition metals' outer s and p shells, and the d shells of Ga to Br and In to I, are correlated in these valence bases with no counterpoise correction, which overbinds their saddles and complexes (by up to 26 kJ/mol, or 39%, in a few tests in MP2).", "thermal_terms": "Ideal gases at 1 bar, of rigid rotors with unscaled harmonic vibrations, each in one conformer. The entropy of modes under about 100 cm⁻¹ is damped by Grimme's formula. All the methods share these terms.", "rates": "Transition-state theory from the free reactants over each saddle, with Eckart's tunnelling. That is in series with their meeting, as hard spheres 5 Å across, and with the products' parting, by detailed balance with such a meeting (or for a single product, with its falling apart at kT/h). They're forward rates, in the limit of high pressure, with any complex in a steady state. An error of 10 kJ/mol changes one eightfold at 300 °C. The shared entropies' error can be tenfold too, and isn't in the spread."}, "known_errors": ["Against measurements on small molecules, ωB97M-V missed three of our five marks. Its reaction enthalpies are off by 7 kJ/mol on average (8%) in 27 cases with no transition metal, which passed, and by 20 (24%) in 14 with one, which missed. Its 16 rates of abstraction are off threefold on average, which passed. Its 12 other rates are off twentyfold, and their changes between like cases by 106%, which missed. The worst are its only two of transition metals: Ti(NMe2)4 with NH3 is ten million times too slow, for no known reason, and Fe(CO)4 with H2, which changes spin, 20,000 times too fast. Its 20 activation energies are off by 7 kJ/mol (42%), which missed. In that order CCSD(T), which lacks that Ti case, is off by 6%, 16%, elevenfold, eightfold and 21%. Four more cases have no calculated rate. Nearly all the rates are of silanes and germanes, and none is of Mo, W, Ru, Rh or Ir, nor of an exchange between centres, a silylation, an addition to an oxo or a transfer of O.", "In 47 random cases with a rate, most of them small, a separate search from other random starts gave one over ten times higher in 1 (2%), by 300,000 times, and over ten times lower in 2.", "DFT refines only the potential's lowest saddle for a stage, unless that fails. "], "molecules": {"IrF6": {"spin": "quartet", "reacting_bonds": ["Ir–F 1.83 Å, order 0.96"], "charges_e": ["Ir +0.87"], "dipole_D": 0.0, "symmetry_number": 24}, "Al(CH3)3": {"spin": "singlet", "reacting_bonds": ["Al–C 1.96 Å, order 1.05"], "dipole_D": 0.01, "symmetry_number": 6}, "Ir(CH3)F5": {"spin": "quartet", "reacting_bonds": ["Ir–C 2.06 Å, order 0.98"], "charges_e": ["Ir +0.80"], "dipole_D": 3.66, "symmetry_number": 4}, "Al(CH3)2F": {"spin": "singlet", "reacting_bonds": ["Al–F 1.67 Å, order 1.06"], "charges_e": ["Al +0.65"], "dipole_D": 1.97, "symmetry_number": 2}}, "reaction_enthalpy_at_298_K_kJ_mol": {"ωB97M-V": -205.9, "PW6B95-D3(BJ)": -201.9, "PBE0-D3(BJ)": -194.4, "r²SCAN-D4": -185.7, "CCSD(T)": -219.2, "range": "33.5 kJ/mol, 17% of their mean size", "signs": "agree"}, "of_which_zero_point_kJ_mol": 2.4, "reaction_entropy_at_298_K_J_mol_K": 36.6, "ωB97M-V_reaction_free_energy_at_1_bar_kJ_mol": {"100 °C": -219.3, "200 °C": -222.5, "300 °C": -225.6, "400 °C": -228.7}, "paths": [{"whole_spin": "quartet", "tries": 152, "path": "The lowest found. A lower one may exist.", "stages": [{"no_barrier": "On the potential the free reactants can fall together into an intermediate that of the reacting bonds has only the old Ir–F and the new Al–F with no barrier. ωB97X-D3(BJ) single points at 17 places on that approach, from -104 to -255 kJ/mol over those molecules in their lowest spins, show none over 4 kJ/mol, though one between two of them wouldn't show, and that functional and basis tend to bind more than ωB97M-V does."}, {"imaginary_mode_cm-1": "200i", "enthalpy_over_the_free_reactants_at_298_K_kJ_mol": {"ωB97M-V": -201.5, "PW6B95-D3(BJ)": -191.0, "PBE0-D3(BJ)": -164.4, "r²SCAN-D4": -152.8, "range": "48.7 kJ/mol, 27% of their mean size", "signs": "agree"}, "of_which_zero_point_kJ_mol": 0.8, "entropy_at_298_K_J_mol_K": -144.5, "parting": ["Ir–F 2.35 Å, order 0.20", "Al–C 4.15 Å, order 0.00"], "forming": ["Ir–C 2.78 Å, order 0.39", "Al–F 1.77 Å, order 0.68"], "other_bonds_between_the_two": ["F–Al 1.88 Å, order 0.49"], "charge_on_the_first_reactants_atoms_e": -0.24, "spin_on_them": 2.28, "structure_Å": "Ir 0.00 0.00 0.00; F 0.05 -1.82 -0.10; F 1.74 -0.01 0.96; F -1.54 0.02 -1.05; F -0.02 1.81 0.27; F -0.22 -0.66 2.25; F 0.93 0.14 -1.60; Al 1.47 -0.51 2.75; C 1.71 1.10 3.82; H 1.18 1.97 3.38; H 1.32 0.97 4.84; H 2.77 1.38 3.91; C -2.30 0.60 1.43; H -2.67 -0.43 1.48; H -2.68 1.25 0.63; H -1.90 1.05 2.33; C 2.32 -2.23 3.01; H 2.05 -2.94 2.21; H 2.02 -2.70 3.97; H 3.42 -2.15 3.02"}], "lowest_complexes_found": [{"what": "the products' complex", "enthalpy_over_the_free_reactants_at_298_K_kJ_mol": {"ωB97M-V": -516.3, "PW6B95-D3(BJ)": -497.4, "PBE0-D3(BJ)": -470.3, "r²SCAN-D4": -440.9, "range": "75.4 kJ/mol, 16% of their mean size", "signs": "agree"}, "entropy_at_298_K_J_mol_K": -112.6, "parting": ["Ir–F 3.99 Å, order 0.00", "Al–C 4.72 Å, order 0.00"], "forming": ["Ir–C 2.02 Å, order 1.01", "Al–F 1.66 Å, order 1.09"], "other_bonds_between_the_two": ["F–Al 1.92 Å, order 0.47", "F–Al 1.77 Å, order 0.72"], "charge_on_the_first_reactants_atoms_e": -0.51, "spin_on_them": 2.03}, {"what": "an intermediate that of the reacting bonds has only the old Ir–F and the new Al–F", "enthalpy_over_the_free_reactants_at_298_K_kJ_mol": {"ωB97M-V": -251.9, "PW6B95-D3(BJ)": -235.0, "PBE0-D3(BJ)": -213.2, "r²SCAN-D4": -189.9, "range": "62.0 kJ/mol, 28% of their mean size", "signs": "agree"}, "entropy_at_298_K_J_mol_K": -96.4, "parting": ["Ir–F 2.00 Å, order 0.45", "Al–C 4.53 Å, order 0.00"], "forming": ["Ir–C 4.02 Å, order 0.03", "Al–F 1.87 Å, order 0.54"], "other_bonds_between_the_two": ["F–Al 1.88 Å, order 0.53"], "charge_on_the_first_reactants_atoms_e": -0.17, "spin_on_them": 2.01}, {"what": "the reactants' complex", "enthalpy_over_the_free_reactants_at_298_K_kJ_mol": {"ωB97M-V": -218.9, "PW6B95-D3(BJ)": -206.2, "PBE0-D3(BJ)": -187.2, "r²SCAN-D4": -158.4, "range": "60.5 kJ/mol, 31% of their mean size", "signs": "agree"}, "entropy_at_298_K_J_mol_K": -114.8, "parting": ["Ir–F 2.04 Å, order 0.34", "Al–C 2.33 Å, order 0.50"], "forming": ["Ir–C 4.01 Å, order 0.00", "Al–F 1.78 Å, order 0.64"], "charge_on_the_first_reactants_atoms_e": -0.42, "spin_on_them": 2.01}]}], "rates": {"°C": [100, 200, 300, 400], "log10_rate_constant_cm3_per_molecule_and_s": {"ωB97M-V": [-9.5, -9.5, -9.4, -9.4], "PW6B95-D3(BJ)": [-9.5, -9.5, -9.4, -9.4], "PBE0-D3(BJ)": [-9.5, -9.5, -9.4, -9.4], "r²SCAN-D4": [-9.5, -9.5, -9.4, -9.4], "range": [0.0, 0.0, 0.0, 0.0]}, "ωB97M-V_log10_chance_per_collision": [0.0, 0.0, 0.0, 0.0], "ωB97M-V_limited_at_300_°C_by": "the reactants' meeting, so this is only a ceiling, and the need to line up can make the real rate far lower", "ωB97M-V_tunnelling_factor_at_the_highest_saddle": [1.0, 1.0, 1.0, 1.0]}, "doubts": ["An open 5d shell has strong spin–orbit coupling, which is left out, and can move these energies by tens of kJ/mol.", "Some of these results are doubtful; see the notes after them."], "notes_on_the_results": {"doubts": ["Its highest saddle lies below the free reactants in electronic energy, where transition-state theory overstates the rate.", "At 100 °C and 1 bar a complex's free energy in ωB97M-V is 254 kJ/mol under both the free reactants' and the products'. So once collisions have cooled it the pair can be held there, and the products may come far more slowly than this rate, which counts only free reactants."]}, "run_times": ["search over shapes, conformers and spins, with the learned potential OrbMol-v2, 4 runs (7 to 13 atoms): 19 to 43 s each on 4 vCPUs (AMD EPYC, Intel Xeon).", "ωB97X-D3(BJ) relaxations and vibrations, and single points in four functionals, in PySCF (7 atoms): 3,245 s on 16 vCPUs (AMD EPYC).", "ωB97X-D3(BJ) relaxations and vibrations, and single points in four functionals, in PySCF, 2 runs (10 to 13 atoms): 127 to 320 s each on 4 vCPUs (AMD EPYC).", "ωB97X-D3(BJ) relaxations and vibrations, and single points in four functionals, in PySCF (10 atoms): 2,401 s on 8 vCPUs (AMD EPYC).", "search for a reaction's path, with the learned potential OrbMol-v2, 2 runs (20 atoms): 624 to 658 s each on 16 vCPUs (AMD EPYC, Intel Xeon).", "ωB97X-D3(BJ) single points along a path, and a saddle search from its top, in PySCF (20 atoms): 15,830 s on 16 vCPUs (AMD EPYC).", "ωB97X-D3(BJ) saddle search and vibrations, and single points in four functionals, in PySCF (20 atoms): 3,592 s on 16 vCPUs (AMD EPYC).", "ωB97X-D3(BJ) relaxation of a complex, its vibrations, and single points in four functionals, in PySCF, 3 runs (20 atoms): 3,426 to 4,511 s each on 16 vCPUs (AMD EPYC).", "CCSD(T) in a triple-zeta basis, and MP2 in that and a quadruple-zeta one, in PySCF (7 atoms): 3,029 s on 16 vCPUs (AMD EPYC).", "CCSD(T) in a triple-zeta basis, and MP2 in that and a quadruple-zeta one, in PySCF, 2 runs (10 to 13 atoms): 176 to 398 s each on 8 vCPUs (AMD EPYC).", "CCSD(T) in a triple-zeta basis, and MP2 in that and a quadruple-zeta one, in PySCF (10 atoms): 6,511 s on 32 vCPUs (AMD EPYC)."]}